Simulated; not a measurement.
{"material": "P4/mbm Mo₃B₂(110) on Fm-3m Rb₂S(110)", "family": "metals on semiconductors and insulators", "design": {"substrate": "Rb2S", "film": "Mo3B2", "fit": 1}, "method": "One abrupt interface between two stoichiometric slabs in vacuum, at 0 K, with the film strained to the substrate. Indices are on the axes of each space group's standard setting. Each crystal was relaxed beforehand in r²SCAN+rVV10 in VASP. The learned potential PET-MAD ranked its faces and endings, and with D3 chose the arrangement, and but for magnetic metals and some other magnets set the film's thinning and inner displacements and each slab's far face, which DFT holds as they are. r²SCAN+rVV10 in our DFT code (PAW, 480 eV, dipole correction) relaxed up to 6 Å on each side of the interface, and the same atoms of each slab alone, for up to three pairs of endings. The values are those of the pair with the highest work of separation less the cost of its two cuts, which is the potential's less what the bare slabs gain in DFT. Band edges are those of the unstrained bulk crystals in HSE06, plus any spin–orbit shift from r²SCAN in VASP, lined up by the atoms' potentials in each slab's middle, and followed to the interface along any field there.", "check_against_measurements": {"summary": "The barriers were compared with published measurements on 249 pairs, whatever face was measured and with a pair's two barriers related by its measured gap, and were 0.45 eV off for electrons and 0.53 for holes (root mean square), with the largest misses on wide gaps. Their differences between two substrates under one metal beat predicting none, though for electrons only narrowly without the gaps of over 5 eV, but those between two metals on one substrate didn't: they were 0.44 eV off against 0.38, though 70% of those measured at 0.2 eV or more had the right sign. The works were compared with those of 62 pairs, mostly from liquid drops on ceramics or glass and then raised by 28% (the median by which the solid metals' calculated surface energies exceed their liquids' measured surface tensions), and were 0.76 J/m² too high on average, most of all on nitrides, SiC and diamond, and their differences were worse than predicting none (1.04 against 0.54 J/m²). The dipole is unchecked. Where two metals' barriers were calculated to differ by 0.65 eV or more, the measured difference was typically a third of that, so a ranking of metals is the calculation's, and may not hold in real contacts. The 25 electron barriers that were calculated at 0.6 eV or less, with 1.5 eV or more for holes, were 0.5 eV too low on average. About a fifth of the library was added after this comparison: most of its magnets, ordered alloys and semimetals, every crystal of over 24 atoms, and those with Pr, Nd or a noble gas. Eleven electron barriers with those metals, seven of them Cr's, were then 0.77 eV off, or 0.43 without Cr on BN, which was 2.2 eV too low. Three more were stopped unfinished.", "properties": {"electron barrier": {"bar": "missed, with an error in a change of substrate of 0.63 eV, against a bar of 0.40 and 1.31 for predicting no change", "least_change_taken_as_resolved": "0.65 eV"}, "hole barrier": {"bar": "missed, with an error in a change of substrate of 0.80 eV, against a bar of 0.40 and 1.71 for predicting no change", "least_change_taken_as_resolved": "0.8 eV"}}, "failed": {"a barrier's change between two metals on one substrate": "an error of 0.44 eV, against a bar of 0.40 and 0.38 for predicting no change", "work of separation": "an error in a change of 1.04 J/m², against a bar of 0.45 and 0.54 for predicting no change"}}, "known_limit": "Against measurements of liquid metals on crystals with a gap, this method's works of separation did worse than predicting no change. They are those of ideal, clean faces, and can be many times the measured ones, above all on diamond, SiC and nitrides. Our DFT code often warns that a k-mesh, which is shifted off Γ, lacks the crystal's symmetry. For 107 bulk crystals with that warning, the HSE06 gaps were within 0.1 eV of VASP's. Its effect on the slabs is untested.", "warnings": ["Nothing tests how far the two crystals would react in time, or whether this interface could be grown. Other faces, endings or oxygen contents can give very different values."], "caution": "Some of these results are doubtful; see the notes after them.", "substrate": {"formula": "Rb2S", "space_group": "Fm-3m", "lattice_lengths_A": [7.717, 7.717, 7.717], "face": "(110)", "cells_in_the_ending": 1, "outer_planes_before_relaxing": "Rb₂S, Rb₂S at 2.7 Å", "on_the_relaxed_bare_face": "each element's outermost atom lies at a depth of 0.0 Å for Rb and 0.2 Å for S", "hse06_gap_eV": 2.96, "r2scan_rvv10_gap_without_spin_orbit_coupling_eV": 2.27, "spin_orbit_coupling_included": true, "bare_ionisation_energy_eV": 4.09, "bare_electron_affinity_eV": 1.13}, "film": {"formula": "Mo3B2", "space_group": "P4/mbm", "lattice_lengths_A": [6.01, 6.01, 3.142], "face": "(110)", "cells_in_the_ending": 1, "outer_planes_before_relaxing": "Mo, Mo₂ at 0.7 Å, Mo at 1.3 Å, B at 1.8 Å", "on_the_relaxed_bare_face": "each element's outermost atom lies at a depth of 0.0 Å for Mo and 1.6 Å for B", "note": "The lattice lengths are the unstrained crystal's, and the bare levels the strained film's.", "bare_work_function_eV": 4.85}, "fit": "3 cells of Mo₃B₂(110) on 2 of Rb₂S(110), with [001] along [1-1-2], in 84.2 Å² and 132 atoms; the film is strained by +4.8% and +0.3% in the plane and −1.8% along its normal", "values": {"electron_barrier_eV": 0.23, "hole_barrier_eV": 2.73, "work_of_separation_J_per_m2": 1.26, "shortest_distance_across_A": 2.47, "interface_dipole_eV": 3.49}, "standard_errors": {"work_of_separation_J_per_m2": 0.07, "electron_barrier_eV": 0.2, "hole_barrier_eV": 0.2, "interface_dipole_eV": 0.2, "shortest_distance_across_A": 0.01}, "definitions": {"electron_barrier_eV": "The substrate's conduction edge less the Fermi level.", "hole_barrier_eV": "The Fermi level less the substrate's valence edge.", "work_of_separation_J_per_m2": "The energy to part the interface into two relaxed slabs, with the film still strained.", "shortest_distance_across_A": "The shortest distance between an atom of the substrate and one of the film.", "interface_dipole_eV": "How far joining raises the film's levels against the substrate's, from where a common vacuum level puts them.", "standard_errors": "Rough allowances for tied endings, a field in a slab, charge in r²SCAN's bands or a semimetal's gap on the k-mesh. They aren't statistical, and leave out the method's own error."}, "search": ["the learned potential PET-MAD, with D3's dispersion, relaxed 30 placings of 3 pairs of endings, and has a work of separation of 1.30 J/m² for this one", "Rb₂S ends, before relaxing and in one cell of its face, in Rb₂S, Rb₂S at 2.7 Å", "Mo₃B₂ ends, before relaxing and in one cell of its face, in Mo, Mo₂ at 0.7 Å, Mo at 1.3 Å, B at 1.8 Å"], "other_endings": ["in the same DFT with Mo₃B₂ ending in B, Mo at 0.5 Å, Mo₂ at 1.2 Å, Mo at 1.8 Å, which ranks 0.01 J/m² behind: electron barrier 0.28 eV, hole barrier 2.68 eV, dipole +3.50 eV and work of separation 1.41 J/m², with a bare work function of 4.91 eV for Mo₃B₂ and Mo–S nearest across (its joined cell's furthest atom, of S, moved 1.32 Å; less sure, for charge in r²SCAN's own bands and a rearranged joined cell)", "in the same DFT with Mo₃B₂ ending in B, Mo₂B₂ at 1.0 Å, B at 1.9 Å, Mo at 2.4 Å, which ranks 0.38 J/m² behind: electron barrier 1.21 eV, hole barrier 1.75 eV, dipole +2.72 eV and work of separation 0.88 J/m², with a bare work function of 5.07 eV for Mo₃B₂ and Mo–S nearest across (its joined cell's furthest atom, of Rb, moved 0.38 Å)", "another pair of endings ties with the first, in this ranking or in the potential's alone, so its values could have come first"], "bonding": "shortest distance across 2.47 Å (Mo–S, the film's atom first); contacts within 1.17 times their covalent radii and 0.7 Å of both atoms' shortest: Mo–S 7.1 per nm² at 2.47–2.59 Å, Mo–Rb 4.7 per nm² at 3.13–3.20 Å", "structure": {"cell_A": [[5.457, 7.717, 0.0], [-5.457, 7.717, 0.0], [0.0, 0.0, 44.8]], "symbols": "Rb Rb S Rb Rb S Rb Rb S Rb Rb S Rb Rb S Rb Rb S Rb Rb S Rb Rb S Rb Rb S Rb Rb S Rb Rb S Rb Rb S Rb Rb S Rb Rb S B Mo Mo B B B Mo Mo Mo Mo B Mo Mo B B B Mo Mo Mo Mo B Mo Mo B B B Mo Mo Mo Mo B Mo Mo B B B Mo Mo Mo Mo B Mo Mo B B B Mo Mo Mo Mo B Mo Mo B B B Mo Mo Mo Mo B Mo Mo B B B Mo Mo Mo Mo B Mo Mo B B B Mo Mo Mo Mo B Mo Mo B B B Mo Mo Mo Mo", "substrate_atoms": 42, "positions_from_the_learned_potential_A": [[-2.73, 9.54, 7.15], [2.72, 5.89, 7.15], [5.45, 7.71, 7.38], [-0.0, 5.76, 9.98], [-0.0, 1.95, 9.97], [2.72, 3.86, 9.83], [-2.73, 9.65, 12.66], [2.73, 5.79, 12.66], [0.0, 0.0, 12.66], [-0.0, 5.79, 15.39], [0.0, 1.93, 15.39], [2.73, 3.86, 15.39], [-2.73, 9.65, 18.11], [2.73, 5.79, 18.11], [0.0, 0.0, 18.11], [0.22, 5.75, 21.04], [-0.18, 1.96, 21.05], [-2.69, 11.46, 20.86], [-3.02, 9.48, 23.68], [3.77, 5.34, 23.52], [4.59, 8.4, 24.37], [2.72, 9.54, 7.15], [-2.73, 5.89, 7.15], [-0.01, 7.71, 7.38], [-0.0, 13.48, 9.98], [-0.0, 9.66, 9.97], [2.72, 11.57, 9.83], [2.73, 9.65, 12.66], [-2.73, 5.79, 12.66], [0.0, 7.72, 12.66], [-0.0, 13.5, 15.39], [0.0, 9.65, 15.39], [2.73, 11.58, 15.39], [2.73, 9.65, 18.11], [-2.73, 5.79, 18.11], [0.0, 7.72, 18.11], [0.02, 13.48, 20.59], [-0.02, 9.69, 20.57], [-2.77, 3.95, 20.87], [1.8, 9.92, 23.48], [-2.36, 5.75, 23.69], [1.01, 6.89, 24.37], [3.71, 8.93, 37.65], [4.02, 6.78, 36.94], [1.58, 8.51, 36.94], [-4.35, 6.91, 36.89], [-2.79, 5.81, 36.9], [3.71, 8.93, 35.95], [0.98, 12.79, 35.59], [1.89, 10.22, 34.92], [-5.38, 7.64, 34.91], [2.8, 7.65, 34.26], [-3.57, 6.36, 33.75], [2.21, 11.92, 32.82], [-0.25, 13.66, 32.82], [2.87, 9.52, 32.82], [4.54, 8.34, 32.82], [-3.57, 6.36, 31.88], [2.8, 7.65, 31.39], [-5.38, 7.64, 30.75], [1.88, 10.22, 30.76], [0.98, 12.79, 30.11], [3.71, 8.93, 29.6], [4.06, 6.76, 28.62], [1.54, 8.54, 28.62], [-4.41, 6.95, 28.65], [-2.75, 5.78, 28.66], [3.73, 8.92, 27.74], [0.97, 12.8, 27.29], [1.91, 10.22, 26.66], [-5.33, 7.62, 26.52], [2.8, 7.65, 26.06], [1.89, 6.36, 37.65], [2.2, 4.21, 36.94], [-0.24, 5.94, 36.94], [-0.71, 12.06, 36.89], [0.85, 10.95, 36.9], [1.89, 6.36, 35.95], [-0.84, 10.22, 35.59], [0.07, 7.65, 34.92], [-1.75, 12.79, 34.91], [0.98, 5.08, 34.26], [0.07, 11.51, 33.75], [0.4, 9.35, 32.82], [-2.07, 11.09, 32.82], [1.05, 6.95, 32.82], [2.72, 5.77, 32.82], [0.07, 11.51, 31.88], [0.98, 5.08, 31.39], [-1.74, 12.79, 30.76], [0.07, 7.65, 30.75], [-0.84, 10.22, 30.11], [1.89, 6.37, 29.59], [2.23, 4.19, 28.65], [-0.29, 5.97, 28.64], [-0.75, 12.09, 28.67], [0.89, 10.93, 28.66], [1.87, 6.38, 27.73], [-0.83, 10.21, 27.29], [0.01, 7.69, 26.52], [-1.76, 12.79, 26.67], [0.96, 5.1, 26.12], [0.07, 3.79, 37.65], [0.38, 1.64, 36.94], [-2.06, 3.36, 36.94], [-2.53, 9.48, 36.89], [-0.97, 8.38, 36.9], [0.07, 3.79, 35.95], [-2.66, 7.65, 35.59], [-1.75, 5.08, 34.92], [-3.56, 10.21, 34.91], [-0.84, 2.5, 34.26], [-1.75, 8.93, 33.75], [-1.42, 6.78, 32.82], [-3.89, 8.52, 32.82], [-0.76, 4.38, 32.82], [0.91, 3.2, 32.82], [-1.75, 8.93, 31.88], [-0.84, 2.5, 31.39], [-3.56, 10.21, 30.76], [-1.75, 5.08, 30.75], [-2.66, 7.65, 30.1], [0.07, 3.79, 29.62], [0.42, 1.61, 28.65], [-2.1, 3.39, 28.65], [-2.57, 9.52, 28.66], [-0.91, 8.35, 28.65], [0.07, 3.79, 27.77], [-2.66, 7.65, 27.31], [-1.71, 5.01, 26.65], [-3.61, 10.29, 26.65], [-0.83, 2.48, 26.12]], "relaxed_positions_A": [[-2.73, 9.54, 7.15], [2.72, 5.89, 7.15], [5.45, 7.71, 7.38], [-0.0, 5.76, 9.98], [-0.0, 1.95, 9.97], [2.72, 3.86, 9.83], [-2.73, 9.65, 12.66], [2.73, 5.79, 12.66], [0.0, 0.0, 12.66], [0.0, 5.79, 15.39], [0.0, 1.93, 15.39], [2.73, 3.86, 15.39], [-2.73, 9.65, 18.11], [2.73, 5.79, 18.11], [0.0, 0.0, 18.11], [0.2, 5.74, 21.07], [-0.17, 1.98, 21.08], [-2.68, 11.5, 20.78], [-3.04, 9.51, 23.66], [3.73, 5.35, 23.5], [4.6, 8.38, 24.41], [2.72, 9.54, 7.15], [-2.73, 5.89, 7.15], [-0.01, 7.71, 7.38], [-0.0, 13.48, 9.98], [-0.0, 9.66, 9.97], [2.72, 11.57, 9.83], [2.73, 9.65, 12.66], [-2.73, 5.79, 12.66], [0.0, 7.72, 12.66], [0.0, 13.5, 15.39], [0.0, 9.65, 15.39], [2.73, 11.58, 15.39], [2.73, 9.65, 18.11], [-2.73, 5.79, 18.11], [0.0, 7.72, 18.11], [0.06, 13.48, 20.61], [-0.05, 9.67, 20.62], [-2.76, 3.92, 20.79], [1.86, 9.93, 23.48], [-2.34, 5.79, 23.67], [0.99, 6.92, 24.41], [3.7, 8.93, 37.68], [4.01, 6.78, 36.97], [1.57, 8.51, 36.97], [-4.35, 6.91, 36.92], [-2.79, 5.81, 36.92], [3.7, 8.93, 35.98], [0.98, 12.79, 35.62], [1.88, 10.23, 34.95], [-5.39, 7.65, 34.94], [2.79, 7.65, 34.29], [-3.57, 6.36, 33.78], [2.21, 11.93, 32.85], [-0.26, 13.66, 32.85], [2.87, 9.53, 32.85], [4.54, 8.35, 32.85], [-3.57, 6.36, 31.91], [2.79, 7.65, 31.42], [-5.38, 7.64, 30.78], [1.87, 10.23, 30.78], [0.97, 12.8, 30.15], [3.7, 8.93, 29.63], [4.04, 6.79, 28.67], [1.54, 8.51, 28.66], [-4.41, 6.95, 28.68], [-2.75, 5.79, 28.68], [3.7, 8.93, 27.77], [0.96, 12.8, 27.33], [1.93, 10.25, 26.66], [-5.35, 7.59, 26.54], [2.79, 7.65, 26.12], [1.88, 6.36, 37.68], [2.19, 4.21, 36.97], [-0.25, 5.94, 36.97], [-0.72, 12.06, 36.92], [0.84, 10.95, 36.92], [1.88, 6.36, 35.98], [-0.84, 10.22, 35.62], [0.06, 7.65, 34.95], [-1.75, 12.79, 34.94], [0.97, 5.08, 34.29], [0.07, 11.51, 33.78], [0.39, 9.35, 32.85], [-2.08, 11.09, 32.85], [1.05, 6.95, 32.85], [2.72, 5.77, 32.85], [0.07, 11.51, 31.91], [0.98, 5.08, 31.42], [-1.74, 12.79, 30.78], [0.06, 7.66, 30.78], [-0.84, 10.22, 30.15], [1.88, 6.37, 29.63], [2.22, 4.2, 28.71], [-0.27, 5.97, 28.66], [-0.76, 12.09, 28.68], [0.89, 10.93, 28.68], [1.88, 6.37, 27.77], [-0.83, 10.22, 27.33], [0.02, 7.71, 26.54], [-1.8, 12.76, 26.66], [0.97, 5.11, 26.14], [0.07, 3.79, 37.68], [0.37, 1.64, 36.97], [-2.07, 3.37, 36.97], [-2.54, 9.49, 36.92], [-0.98, 8.38, 36.92], [0.06, 3.79, 35.98], [-2.66, 7.65, 35.62], [-1.76, 5.08, 34.95], [-3.57, 10.22, 34.94], [-0.85, 2.51, 34.29], [-1.75, 8.94, 33.78], [-1.43, 6.78, 32.85], [-3.9, 8.52, 32.85], [-0.77, 4.38, 32.85], [0.9, 3.2, 32.85], [-1.75, 8.94, 31.91], [-0.84, 2.51, 31.42], [-3.56, 10.21, 30.78], [-1.76, 5.09, 30.78], [-2.66, 7.65, 30.15], [0.07, 3.79, 29.65], [0.4, 1.61, 28.66], [-2.09, 3.38, 28.71], [-2.58, 9.51, 28.68], [-0.92, 8.35, 28.68], [0.07, 3.79, 27.78], [-2.66, 7.65, 27.35], [-1.74, 4.98, 26.64], [-3.59, 10.32, 26.64], [-0.84, 2.48, 26.14]], "largest_force_eV_per_A": 0.056}, "notes_on_the_results": {"warnings": ["The Fermi level has reached r²SCAN's own conduction band, whose carriers hold it back, so the barriers are less sure. The edges are read just behind the relaxed atoms.", "The joined cell has rearranged, moving an atom of S in Rb₂S by 1.5 Å, and another search could end elsewhere."]}, "run_times": ["structure search with the learned potential PET-MAD and D3 (132 atoms): 334 s on 16 vCPUs (AMD EPYC).", "r²SCAN+rVV10 potentials and edges of a bulk crystal in our DFT code (3 atoms): 4 s on 16 vCPUs (AMD EPYC).", "HSE06 band edges of a bulk crystal in our DFT code (3 atoms): 5 s on 16 vCPUs (AMD EPYC).", "r²SCAN+rVV10 relaxation of a slab in our DFT code, 7 runs (42 to 132 atoms): 37 to 745 s each on 16 vCPUs (AMD EPYC, Intel Xeon).", "r²SCAN+rVV10 single point of a slab in our DFT code, 7 runs (42 to 132 atoms): 56 to 307 s each on 16 vCPUs (AMD EPYC)."]}